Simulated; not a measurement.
{"property": "local vibrational modes of a defect", "host": "Hf₀.₅Zr₀.₅O₂ in hafnia's polar orthorhombic form, with Hf and Zr in alternate (001) planes", "formula": "HfZrO4", "defect": "N on a site of O paired with Sc on a site of Hf", "symbol": "N_O–Sc_Hf", "charge": "+3", "space_group_of_the_host": "Pc", "series": ["Local modes of N on a site of O paired with another defect, in Hf₀.₅Zr₀.₅O₂ in hafnia's polar orthorhombic form, with Hf and Zr in alternate (001) planes", "Local modes of N_O–Sc_Hf in Hf₀.₅Zr₀.₅O₂ in hafnia's polar orthorhombic form, with Hf and Zr in alternate (001) planes, by charge", "Local modes of N_O–Sc_Hf(+3) across hosts"], "method": "Every value is calculated by DFT, and not measured, in the plane-wave PAW program VASP 6.6.1, and is in the meta-GGA r²SCAN unless it's under another method's name. The cell has 96 sites, on the lattice of r²SCAN in our DFT code, with one mean-value k-point, a cutoff of 500 eV and the PAW files Hf_sv_GW, N_GW_new, O_GW_new, Sc_sv_GW and Zr_sv_GW. Its charge has a uniform background, and its forces no correction for that. Each run began with a rough one in PBEsol, from neutral atoms, whose mismatch in charge can set off a BRMIX warning there. The form and spin that it starts from were the lowest at this charge in HSE06, in a search of many sites, shapes and spins in our DFT code, on an earlier build, in which this charge is stable for some Fermi levels. That leaves out states whose carrier spreads into the host's bands. Such a search misses a lower form in about 4% of cases. r²SCAN relaxed that start, and moved the light atom (N#1) by ±0.02 Å along three axes. The other force constants began as the perfect supercell's in r²SCAN, with guessed springs for new bonds. Those that a local mode needs were then calculated, by further moves along it, until at least 95% of it lay along calculated moves. That analysis is by our own code. To compare methods, the screened hybrid HSE06 and the GGAs PBEsol and RPBE were each set to relax the defect in that cell, and to move it there along the highest of those modes, up to three (only the highest of a degenerate set), allowing for a small change in their shape. All keep that one lattice. Each method's own would change its values. There is no dispersion term, spin–orbit coupling, temperature or zero-point expansion of the lattice.", "lab_check": "For modes of heavier atoms, r²SCAN passed a check against 45 measured lines in semiconductors, with none in an oxide. It found no mode for one. Its harmonic values of the rest were 2.0% off on average and 9% at worst, and its changes between defects in one host were 8% off, with the right sign in 269 of the 270 that were over 3%. HSE06 was about 2% off, and PBEsol and RPBE 3 to 4% too low. Over both H and heavier atoms, 45 isotope shifts were 4.6% off. Most of the measured lines were read in abstracts, reviews and tables, and no mode in a gap of the host's bands was among them.", "known_error": "In 95 defects in oxides, nitrides and other crystals with wide gaps, a cell of about twice this size changed local modes by 0.5% on average and 2.6% at most, but for one that relaxed otherwise. A 2×2×2 k-mesh changed those of about 120 defects by 0.2% on average and 3% at most. Harder PAW files at 950 eV changed 115 defects' modes by 0.5% on average and 7% at most. Moving every atom changed three defects' by at most 0.2%. A mode near a band's edge can count as local in one cell and not in another, and one can be missed if it's weakly localised, above all in a gap, or if it lies mostly on a displaced neighbour. Under 1,000 cm⁻¹ HSE06's values, which come from its forces, are now and then rough. ", "definitions": "A local mode here lies outside the perfect crystal's phonon bands (over 1% above their top, or in a gap and 2.5% clear of them), and has at least 30% of its kinetic energy on the light atoms and their neighbours. The defect's other atoms may have modes of their own, which are given apart, and only where they were calculated and lie over 2% above the bands. The point group is that of the atoms within about 3 Å of the defect, to 0.05 Å. Modes that it makes degenerate are given as one, at their mean, since the cell's shape and its k-points can split them, and can lower the point group too. Wavenumbers are harmonic unless they're called anharmonic, and are for each element's commonest isotope. Whether a mode shows in infrared absorption or Raman scattering isn't calculated. A light atom's force constants and own wavenumbers are with every other atom held, along its three principal axes, and aren't lines of a spectrum. Its quartiles are those of the wavenumbers among which its kinetic energy along that axis is shared once all atoms move. Inside the host's bands these are rough, since they rest mostly on the perfect crystal's force constants, and are no sharp lines. A small v is a vacancy.", "structure_in_r²SCAN": {"shape": "One N lies between the sites, with 2 O at 1.35 to 1.37 Å, 1 Sc at 2.27 Å and 1 Hf at 2.32 Å. One Sc lies 0.51 Å from a 7-fold site of Hf, with 6 O at 1.96 to 2.25 Å and 1 N at 2.27 Å. A 3-fold site of O is empty, 1.34 Å from the N and 2.52 Å from the Sc. Those two atoms are 2.27 Å apart. Of the host's other atoms, these have drawn apart: Hf–O from 2.14 to 2.79 Å.", "point_group": "C1", "atoms_Å": {"N#1": "0.000 0.000 0.000", "O#2": "-1.149 -0.042 -0.714", "O#3": "-0.305 0.429 1.260", "Sc#4": "-1.005 2.032 -0.152", "Hf#5": "1.877 -1.363 -0.086"}, "largest_force_left_eV/Å": 0.006}, "electrons_in_r²SCAN": {"net_spin_μB": 1, "moments_in_the_atoms'_spheres_μB": {"N#1": 0.44, "O#2": 0.16, "O#3": 0.12}, "least_gap_within_one_spin_at_the_k_point_eV": 2.0, "energies_of_other_net_spins_above_it_unrelaxed_eV": {"3 μB": 4.48}}, "top_of_the_host's_phonon_bands_in_r²SCAN": "784 cm⁻¹, from the force constants of a perfect cell of 144 sites. Those lack the long-range field of the longest longitudinal optical waves, which may lie higher, or in a gap. Without that field a gap among the optical bands can also close, and a mode in it then isn't listed.", "local_modes": [{"r²SCAN_wavenumber_cm⁻¹": 1121, "degeneracy": 1, "lies": "43% above the host's phonon bands", "shares_of_its_kinetic_energy": {"N#1": 0.61, "O#2": 0.23, "O#3": 0.16}, "moves_for_a_longest_of_1": {"N#1": "0.94 -0.25 -0.23", "O#2": "-0.53 -0.01 -0.20", "O#3": "-0.22 0.11 0.41"}, "changes_of_bonds_with_those_moves": {"N#1–O#2": 1.23, "N#1–O#3": 0.96, "N#1–Sc#4": 0.64, "N#1–Hf#5": -0.92}, "isotopes_in_r²SCAN": [{"change": "¹⁵N in place of ¹⁴N at N#1", "wavenumber_cm⁻¹": 1098, "shift_cm⁻¹": -22.9}], "by_method_cm⁻¹": {"r²SCAN": 1121, "HSE06": 1203, "PBEsol": 1105, "RPBE": 1080}, "methods'_range_as_%_of_their_mean": 10.9}, {"r²SCAN_wavenumber_cm⁻¹": 918, "degeneracy": 1, "lies": "17% above the host's phonon bands", "motion": "N#1 moves to and fro between O#2 and O#3, lengthening one distance as it shortens the other: an asymmetric stretch.", "shares_of_its_kinetic_energy": {"N#1": 0.58, "O#3": 0.2, "O#2": 0.17}, "moves_for_a_longest_of_1": {"N#1": "-0.27 -0.24 -0.93", "O#2": "0.37 0.11 0.33", "O#3": "-0.14 0.14 0.51", "Sc#4": "-0.02 -0.02 -0.06"}, "changes_of_bonds_with_those_moves": {"N#1–O#2": -1.23, "N#1–O#3": 1.42}, "isotopes_in_r²SCAN": [{"change": "¹⁵N in place of ¹⁴N at N#1", "wavenumber_cm⁻¹": 901, "shift_cm⁻¹": -17.7}], "by_method_cm⁻¹": {"r²SCAN": 918, "HSE06": 1027, "PBEsol": 927, "RPBE": 890}, "methods'_range_as_%_of_their_mean": 14.5}], "light_atoms_in_r²SCAN": [{"atom": "N#1", "neighbours_Å": {"O#2": 1.354, "O#3": 1.366, "Sc#4": 2.272, "Hf#5": 2.321}, "principal_axes": [{"axis": "-0.93 0.28 0.24", "force_constant_eV/Å²": 43.5, "own_wavenumber_cm⁻¹": 919, "quartiles_cm⁻¹": [450, 1120, 1120]}, {"axis": "0.31 0.24 0.92", "force_constant_eV/Å²": 27.0, "own_wavenumber_cm⁻¹": 724, "quartiles_cm⁻¹": [240, 920, 920]}, {"axis": "0.21 0.93 -0.31", "force_constant_eV/Å²": 8.69, "own_wavenumber_cm⁻¹": 411, "quartiles_cm⁻¹": [340, 430, 460]}]}], "bonds_by_method_Å": {"mean from N#1 to O#2 and O#3": {"r²SCAN": 1.36, "HSE06": 1.34, "PBEsol": 1.358, "RPBE": 1.371}}, "host_crystal": {"primitive_cell_Å": ["0.0000 5.0511 0.0000", "-0.0077 0.0000 5.0781", "5.2654 0.0000 -0.0080"], "supercell_matrices": {"96 sites": [[0, 0, 2], [1, 2, 0], [-2, 0, 1]]}}, "run_times": ["r²SCAN relaxation, force constants and local modes, in VASP, in the small cell (96 atoms): 8,258 s on 16 vCPUs (Intel Xeon).", "HSE06 relaxation and displacements, in VASP, in the small cell (96 atoms): 15,758 s on 32 vCPUs (AMD EPYC).", "PBEsol relaxation and displacements, in VASP, in the small cell (96 atoms): 3,305 s on 16 vCPUs (AMD EPYC).", "RPBE relaxation and displacements, in VASP, in the small cell (96 atoms): 2,797 s on 16 vCPUs (AMD EPYC).", "r²SCAN single point at another spin, in VASP, in the small cell (96 atoms): 673 s on 16 vCPUs (AMD EPYC)."]}